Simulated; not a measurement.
{"property": "segregation of a dopant, solute or vacancy to a planar fault", "host": "CdS", "host_structure": "wurtzite", "fault": "I2 stacking fault on (0 0 0 1)", "guest": "interstitial Na, at a charge of +1", "series": ["Interstitials at the I2 stacking fault on (0 0 0 1) in wurtzite CdS"], "definition": "A segregation energy is that of the cell with the guest at a site, less that with it at the reference, 12.0 Å from the fault's middle. A negative one means that the fault binds the guest. The cell has a uniform background of opposite charge, and no free carriers. The record is for this charge alone, which needn't be the stable one. The fault is polar: in r²SCAN an electron's potential energy steps by −0.079 eV across it, as the height rises towards the cation face. So a positive guest lies 0.079 eV higher anywhere above the fault, until free carriers screen the step. Its energies are shifted to count from the crystal on the other side, with the repeated cell's own field taken out. Every method takes r²SCAN's step, so they agree more than they otherwise would.", "method": "r²SCAN, with plane waves and PAW, in a fixed periodic cell of 192 sites, in which the faults lie 27 Å apart and the guest 14.4 Å from its images. The learned potential PET-MAD, which knows no charge, relaxed 23 starts, in the empty spheres and bonds near the fault and far from it. r²SCAN relaxed every atom from 20 starts, among them the potential's lowest forms, shaken and without symmetry. The plane waves faded out smoothly about a cutoff of 390 eV, with Gaussian smearing of 0.01 eV, and energies are taken to zero width. The k-mesh was 2×2×1, shifted off Γ. The DFT code's search for lower electronic states ran on each final structure, and included magnetic ones. HSE06 and PBEsol repeated the main sites as single points on r²SCAN's structures, at 300 and 300 eV. The structures were scaled by 0.991 for PBEsol, which brings the pure host to that functional's own volume. There is no spin–orbit coupling, and no vibration or temperature. Neighbours are listed out to 3.10 Å, or to 1.22 times the nearest one's distance if that is more.", "known_errors": "No segregation energy has been checked against a measurement. Wider or longer cells moved ten guests' energies by 0.003 eV (3%) on average, and at most by 0.019. A search with about three times the starts, and harder shakes, changed one of 32 cases drawn at random by over 0.01 eV: an interstitial H, by 0.08. None of those guests had a lone pair.", "segregation_energy_on_the_lowest_site_found_in_the_fault's_own_layers_eV": {"r2SCAN": 0.34, "HSE06": 0.305, "PBEsol": 0.359}, "agreement": "The methods agree on the sign. They span 0.054, or 16% of their mean size.", "lowest_site_near_the_fault": {"height_ang": -5.22, "segregation_energy_eV": {"r2SCAN": 0.005, "HSE06": 0.004, "PBEsol": 0.007}}, "sites": [{"height_ang": 1.26, "segregation_energy_eV": {"r2SCAN": 0.374}, "r2SCAN": {"neighbours_ang": "4 Cd at 2.852, 3 S at 2.858, 3 S at 2.866", "bader_charge_e": 0.84, "gap_on_a_mesh_that_misses_the_band_edges_eV": 2.01}}, {"height_ang": -1.28, "segregation_energy_eV": {"r2SCAN": 0.34, "HSE06": 0.305, "PBEsol": 0.359}, "r2SCAN": {"neighbours_ang": "4 S at 2.572, 3 Cd at 3.090, 3 Cd at 3.096", "bader_charge_e": 0.82, "gap_on_a_mesh_that_misses_the_band_edges_eV": 2.04}}, {"height_ang": 2.11, "segregation_energy_eV": {"r2SCAN": 0.369}, "r2SCAN": {"neighbours_ang": "4 S at 2.574, 6 Cd at 3.094", "bader_charge_e": 0.82, "gap_on_a_mesh_that_misses_the_band_edges_eV": 2.02}}, {"height_ang": -2.12, "segregation_energy_eV": {"r2SCAN": 0.342}, "r2SCAN": {"neighbours_ang": "1 Cd at 2.844, 3 Cd at 2.854, 3 S at 2.854, 3 S at 2.865", "bader_charge_e": 0.84, "gap_on_a_mesh_that_misses_the_band_edges_eV": 2.04}}, {"height_ang": 4.93, "segregation_energy_eV": {"r2SCAN": 0.082}, "r2SCAN": {"neighbours_ang": "3 S at 2.755, 3 Cd at 2.934, 3 S at 3.016", "bader_charge_e": 0.84, "gap_on_a_mesh_that_misses_the_band_edges_eV": 2.02}}, {"height_ang": -5.22, "segregation_energy_eV": {"r2SCAN": 0.005, "HSE06": 0.004, "PBEsol": 0.007}, "r2SCAN": {"neighbours_ang": "3 S at 2.756, 3 Cd at 2.936, 3 S at 3.010", "bader_charge_e": 0.84, "gap_on_a_mesh_that_misses_the_band_edges_eV": 2.08}}, {"height_ang": 11.7, "segregation_energy_eV": {"r2SCAN": 0.079}, "r2SCAN": {"neighbours_ang": "3 S at 2.754, 3 Cd at 2.937, 3 S at 3.013", "bader_charge_e": 0.84, "gap_on_a_mesh_that_misses_the_band_edges_eV": 2.07}}, {"height_ang": -11.99, "role": "the reference", "stands_at_eV": 0.0, "r2SCAN": {"neighbours_ang": "3 S at 2.754, 3 Cd at 2.937, 3 S at 3.012", "bader_charge_e": 0.84, "gap_on_a_mesh_that_misses_the_band_edges_eV": 2.1}}], "clean_fault_r2SCAN": {"energy_mJ_per_m2": 12.5, "expansion_along_the_normal_ang": 0.011, "volume_for_each_site_ang3": 25.41}, "perfect_crystal_r2SCAN": {"space_group": "P6_3mc (186)", "unstrained_cell_to_which_the_indices_refer": {"a_ang": 4.164, "b_ang": 4.164, "c_ang": 6.765, "alpha": 90.0, "beta": 90.0, "gamma": 120.0}, "bulk_modulus_at_fixed_shape_and_sites_GPa": 60, "unstrained_gap_eV": 1.64}, "structures_r2SCAN": {"about": "The atoms are those nearest the guest, in Å from it, with z along the fault's normal.", "cell_ang": [[12.492, -7.212, 0.0], [0.0, 14.424, 0.0], [-2.082, -1.202, 27.071]], "at_a_height_of_-1.28_ang": ["Na 0.000 0.000 0.000", "S 0.000 0.000 -2.570", "S 2.102 1.213 0.855", "S 0.000 -2.427 0.855", "S -2.102 1.213 0.855", "Cd -2.188 -1.263 1.779", "Cd 2.188 -1.263 1.780", "Cd 0.000 2.526 1.780", "Cd 2.182 1.260 -1.798", "Cd 0.000 -2.520 -1.798", "Cd -2.183 1.260 -1.798"], "at_the_reference": ["Na 0.000 0.000 0.000", "S -2.071 1.196 1.366", "S 0.000 -2.392 1.366", "S 2.071 1.196 1.366", "Cd -2.305 1.331 -1.243", "Cd 0.000 -2.661 -1.243", "Cd 2.305 1.331 -1.242", "S -2.017 -1.164 -1.911", "S 0.000 2.329 -1.911", "S 2.017 -1.164 -1.911", "Cd -2.137 -1.234 2.292", "Cd 0.000 2.468 2.292", "Cd 2.137 -1.234 2.292"]}, "run_times": ["r²SCAN relaxation of the perfect crystal, in the DFT code (4 atoms): 13 s on 8 vCPUs (AMD EPYC).", "r²SCAN relaxation of a fault, with single points of it and of the perfect crystal, in the DFT code, 2 runs (16 to 28 atoms): 48 to 84 s each on 16 vCPUs (AMD EPYC).", "a search of a guest's sites and forms on the learned potential PET-MAD (192 atoms): 131 s on 16 vCPUs (Intel Xeon).", "r²SCAN runs of the wide cell without a guest, in the DFT code, 2 runs (192 atoms): 39 to 212 s each on 16 vCPUs (Intel Xeon).", "r²SCAN relaxation and single point of a guest at one site, in the DFT code, 20 runs (193 atoms): 441 to 1,849 s each on 16 vCPUs (AMD EPYC, Intel Xeon).", "HSE06 single points on r²SCAN's structures, in the DFT code (193 atoms): 4,015 s on 32 vCPUs (Intel Xeon).", "PBEsol search for the perfect crystal's volume, in the DFT code (4 atoms): 5 s on 8 vCPUs (AMD EPYC).", "PBEsol single points on r²SCAN's structures, in the DFT code, 3 runs (193 atoms): 297 to 597 s each on 16 vCPUs (Intel Xeon)."]}